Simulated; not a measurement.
{"series": "Thermal ALD from Ru(acac)2(CO)2 and Si2H6", "what_changes": "the film or its face", "about": "These values are gathered from the members' own records, and the series may have further members that aren't given here. A pair of members is compared in the methods that have both. The methods disagree on it if two put it in opposite orders, each by more than any stated margin, and it's otherwise too close to tell if one is within that margin. Signs are counted likewise. A percentage is null where the mean size is within the margin. Agreement between methods doesn't show that they're right.", "quantities": [{"quantity": "the lowest temperature at which one dose of the precursor by itself leaves a C atom a nm² in broken ligands, in K", "methods_and_checks": ["Our own mean-field simulations of thermal ALD on one face of the film, every 25 °C from 50 to 650 °C, with rate constants from plane-wave DFT: rev-vdW-DF2's structures and vibrations, and each functional's single points. Doses are 10 Pa of the precursor for 2 s and 100 Pa of each co-reactant for 10 s. optB88-vdW is close kin to rev-vdW-DF2, and RPBE has no dispersion, which can give a molecule a false barrier to landing. The model has only the film's own surface and buries free carbon only where a quantity says so, so it can miss the decomposition that ends a real window. It assumes that by-products never return, so that an uphill cycle can run, that a dose of Si or B limits itself, and that just one layer of a compound film can react in a cycle, and mixes freely. It also assumes that H and a co-reactant's own species don't crowd the precursor's, though in DFT's layers they do. Many windows rest on that, so a note gives rev-vdW-DF2's value with shared crowding where it differs. Each cycle has its own list of steps, whose choice can change a carbon-bearing precursor's growth hundreds of times, and decide whether there is any. A full layer can jam, since a step's products need their whole size in it, which can give a false lack of growth. Growth can be very sensitive to those sizes: making one residue 7% smaller cut one cycle's a hundredfold, and giving fragments that differ only in H their own sizes, in place of one, moved some onsets by over 200 K, in several functionals alike. Growth counts as the film's where it's near its composition, the precursor doesn't go on depositing with its residues, and no one foreign solid stays favoured, with over one atom a nm² of its foreign elements on the face, through all the doses (in unlimited growth, the precursor's) of the last cycle, or of most of the last ones where they swing. One usually is after some dose, so a real film may be impure. Growth doesn't count as self-limited where a longer dose of the precursor, or of a co-reactant with Al or Zn, was found to raise the deposit steeply, to several layers. All four functionals put every checked deposition from a halide, a carbonyl or RuO4 too far uphill, by about half of its enthalpy's mean size, so a lack of growth, or etching, may be false even where they agree. This model missed our pass mark against published processes (70% of each outcome right, and temperatures within 50 K, better than guessing their median and 75% in order). So did an earlier version, whose cases guided its changes. It ran at its own doses, on flat faces, and is fitted to no case, but wasn't built blind to any. Growth counted, self-limited or not, at any temperature that the paper tried, unless one foreign solid stayed favoured. The figures are rev-vdW-DF2's. Its new cases are too few for a pass. Of 6 processes that grew the metal, it grew it in 3, but all of those are just old cases with one more dose. In 6 that grew an oxide or a nitride, it grew no metal, but nothing else either. For 7 precursors, its temperatures of decomposition were a mean 219 K from the published ones (42% of the absolute temperature; +162 K with its sign), or 120 K (23%; +40 K) if their carbon can become graphite, against 85 K for guessing their median. Many of the published ones are only upper bounds, and one is disputed. On the old cases, which are no test of the changes, it grew the metal in 19 of the 24 that did (RPBE in 4, and rev-vdW-DF2 in 2 if every adsorbate crowds every other), and wrongly in 3 of the 11 that didn't. It was off by 78 K (16%; +58 K) in 18 lowest reported temperatures of growth, against 47 K for guessing, and by 267 K (50%; +255 K) in 8 of decomposition, or 126 K (24%; +37 K) with graphite, against 86 K. Temperatures outside 50 to 650 °C count as those ends, and without graphite 9 of the 15 precursors didn't decompose below 650 °C. Most of the processes that grew the metal burn the ligands of Ru, Rh or Ir, and none confirms the model's growth from a chloride, or of a silicide or an aluminide. The model also missed our pass mark on published processes for Co, Cu, Ni, Pt, W and four nitrides, with no silicide or aluminide among them. They were listed beforehand, but the model was then changed after runs on closely related cycles, and a few weren't calculated. In rev-vdW-DF2 it grew the metal in 13 of 15 that did (7 if every adsorbate crowds every other, and 4 in RPBE), though two of those were only a Cu precursor's own decomposition. The count stayed at 13 until more of nitrogen's steps were added, which made it 14, but that came after these results had been seen, so the gain is no test. It grew the metal in just 2 of 12 more that had been set aside as poorer tests. It grew a conducting nitride in 2 of 10 that did, and only from 450 °C. Of 28 that gave an oxide, another nitride or nothing, it wrongly grew the conductor in 11 (4 with that crowding), and nothing in 14. With O₂ or O₃ as the only co-reactant, all 12 processes of Co, Cu, Ni and W really gave oxides, but it gave the metal in 7. It was off by a mean 122 K (23% of the absolute temperature; +89 K with its sign) in 11 lowest reported temperatures of growth, most of all on the nitrides, against 79 K for guessing their median. In 11 temperatures of decomposition, many only bounds and none on Cu or Ni, it was off by 264 K (51%; +264 K), or 135 K (26%; +84 K) with graphite, against 66 K. Those figures count as 650 °C the 2 that didn't grow below that, and the 7 that didn't decompose (1 with graphite)."], "members": [{"member": "CsCl-type RuSi(110)", "note": "None up to 923 K in RPBE. Perhaps lower in rev-vdW-DF2, r²SCAN+rVV10 and optB88-vdW. The precursor's carbon has no sink in the model's main runs, so any that stays shuts the face, and limits the growth by assumption. A lack of deposition by the precursor alone, or a window's upper end, is therefore no sign that it's stable. In the other limit, if its carbon can also become graphite with no barrier, which may be too easy, the precursor alone still stops up to 650 °C in rev-vdW-DF2. Other residues, or fragments that don't reach bare C, can still shut the face, so that is no sign of stability either. Near or below the simulated amounts of O*, DFT's layers rebuild the face or react, so their saturation is unsure, and a real face may go on reacting.", "rev-vdW-DF2": 323.0, "r²SCAN+rVV10": 323.0, "optB88-vdW": 323.0}, {"member": "Ru(0001)", "note": "None up to 923 K in RPBE. Perhaps lower in rev-vdW-DF2, r²SCAN+rVV10 and optB88-vdW. The precursor's carbon has no sink in the model's main runs, so any that stays shuts the face, and limits the growth by assumption. A lack of deposition by the precursor alone, or a window's upper end, is therefore no sign that it's stable. In the other limit, if its carbon can also become graphite with no barrier, which may be too easy, the precursor alone first goes on depositing at 175 °C in rev-vdW-DF2. Only bare C atoms and chains become graphite, so any other fragments can jam the face, and delay that by over 100 K.", "rev-vdW-DF2": 323.0, "r²SCAN+rVV10": 323.0, "optB88-vdW": 323.0}, {"member": "Ru(10-11)", "note": "Perhaps lower in rev-vdW-DF2, r²SCAN+rVV10, optB88-vdW and RPBE. As the precursor lands, a ligand already lets go of much of its hold on the metal, so its binding includes that, and its first barriers aren't those of the whole molecule. Whether a search finds such a form is partly chance, and can make similar precursors' binding differ by over 2 eV. The precursor's carbon has no sink in the model's main runs, so any that stays shuts the face, and limits the growth by assumption. A lack of deposition by the precursor alone, or a window's upper end, is therefore no sign that it's stable. In the other limit, if its carbon can also become graphite with no barrier, which may be too easy, the precursor alone first goes on depositing at 150 °C in rev-vdW-DF2. Only bare C atoms and chains become graphite, so any other fragments can jam the face, and delay that by over 100 K.", "rev-vdW-DF2": 323.0, "r²SCAN+rVV10": 323.0, "optB88-vdW": 323.0, "RPBE": 323.0}, {"member": "Ru(10-15)", "note": "Perhaps lower in rev-vdW-DF2, r²SCAN+rVV10, optB88-vdW and RPBE. In the model all sites are alike, and each fragment and top has the best place that was found, so on this face every site can act as the step's edge, and the terraces have no paths of their own. The precursor's carbon has no sink in the model's main runs, so any that stays shuts the face, and limits the growth by assumption. A lack of deposition by the precursor alone, or a window's upper end, is therefore no sign that it's stable. In the other limit, if its carbon can also become graphite with no barrier, which may be too easy, the precursor alone first goes on depositing at 250 °C in rev-vdW-DF2. Only bare C atoms and chains become graphite, so any other fragments can jam the face, and delay that by over 100 K.", "rev-vdW-DF2": 323.0, "r²SCAN+rVV10": 323.0, "optB88-vdW": 323.0, "RPBE": 323.0}], "agreement": {"margin": 25.0, "all methods but RPBE": {"on_each_member's_sign": {"agree": 4, "disagree": 0}, "on_each_pair's_order": {"agree": 0, "disagree": 0, "too_close_to_tell": 6}}, "all methods": {"on_each_member's_sign": {"agree": 4, "disagree": 0}, "on_each_pair's_order": {"agree": 0, "disagree": 0, "too_close_to_tell": 6}}, "r²SCAN+rVV10 against rev-vdW-DF2": {"on_each_member's_sign": {"agree": 4, "disagree": 0}, "on_each_pair's_order": {"agree": 0, "disagree": 0, "too_close_to_tell": 6}, "mean_difference": 0.0, "mean_absolute_difference_as_percent_of_the_mean_size": 0.0, "mean_absolute_difference_in_changes_between_members_as_percent_of_their_mean_size": null}, "optB88-vdW against rev-vdW-DF2": {"on_each_member's_sign": {"agree": 4, "disagree": 0}, "on_each_pair's_order": {"agree": 0, "disagree": 0, "too_close_to_tell": 6}, "mean_difference": 0.0, "mean_absolute_difference_as_percent_of_the_mean_size": 0.0, "mean_absolute_difference_in_changes_between_members_as_percent_of_their_mean_size": null}, "RPBE against rev-vdW-DF2": {"on_each_member's_sign": {"agree": 2, "disagree": 0}, "on_each_pair's_order": {"agree": 0, "disagree": 0, "too_close_to_tell": 1}, "mean_difference": 0.0, "mean_absolute_difference_as_percent_of_the_mean_size": 0.0, "mean_absolute_difference_in_changes_between_members_as_percent_of_their_mean_size": null}}}, {"quantity": "the lowest temperature at which the precursor by itself goes on depositing if its carbon can also become graphite with no barrier, in K", "methods_and_checks": ["Our own mean-field simulations of thermal ALD on one face of the film, every 25 °C from 50 to 650 °C, with rate constants from plane-wave DFT: rev-vdW-DF2's structures and vibrations, and each functional's single points. Doses are 10 Pa of the precursor for 2 s and 100 Pa of each co-reactant for 10 s. optB88-vdW is close kin to rev-vdW-DF2, and RPBE has no dispersion, which can give a molecule a false barrier to landing. The model has only the film's own surface and buries free carbon only where a quantity says so, so it can miss the decomposition that ends a real window. It assumes that by-products never return, so that an uphill cycle can run, that a dose of Si or B limits itself, and that just one layer of a compound film can react in a cycle, and mixes freely. It also assumes that H and a co-reactant's own species don't crowd the precursor's, though in DFT's layers they do. Many windows rest on that, so a note gives rev-vdW-DF2's value with shared crowding where it differs. Each cycle has its own list of steps, whose choice can change a carbon-bearing precursor's growth hundreds of times, and decide whether there is any. A full layer can jam, since a step's products need their whole size in it, which can give a false lack of growth. Growth can be very sensitive to those sizes: making one residue 7% smaller cut one cycle's a hundredfold, and giving fragments that differ only in H their own sizes, in place of one, moved some onsets by over 200 K, in several functionals alike. Growth counts as the film's where it's near its composition, the precursor doesn't go on depositing with its residues, and no one foreign solid stays favoured, with over one atom a nm² of its foreign elements on the face, through all the doses (in unlimited growth, the precursor's) of the last cycle, or of most of the last ones where they swing. One usually is after some dose, so a real film may be impure. Growth doesn't count as self-limited where a longer dose of the precursor, or of a co-reactant with Al or Zn, was found to raise the deposit steeply, to several layers. All four functionals put every checked deposition from a halide, a carbonyl or RuO4 too far uphill, by about half of its enthalpy's mean size, so a lack of growth, or etching, may be false even where they agree. This model missed our pass mark against published processes (70% of each outcome right, and temperatures within 50 K, better than guessing their median and 75% in order). So did an earlier version, whose cases guided its changes. It ran at its own doses, on flat faces, and is fitted to no case, but wasn't built blind to any. Growth counted, self-limited or not, at any temperature that the paper tried, unless one foreign solid stayed favoured. The figures are rev-vdW-DF2's. Its new cases are too few for a pass. Of 6 processes that grew the metal, it grew it in 3, but all of those are just old cases with one more dose. In 6 that grew an oxide or a nitride, it grew no metal, but nothing else either. For 7 precursors, its temperatures of decomposition were a mean 219 K from the published ones (42% of the absolute temperature; +162 K with its sign), or 120 K (23%; +40 K) if their carbon can become graphite, against 85 K for guessing their median. Many of the published ones are only upper bounds, and one is disputed. On the old cases, which are no test of the changes, it grew the metal in 19 of the 24 that did (RPBE in 4, and rev-vdW-DF2 in 2 if every adsorbate crowds every other), and wrongly in 3 of the 11 that didn't. It was off by 78 K (16%; +58 K) in 18 lowest reported temperatures of growth, against 47 K for guessing, and by 267 K (50%; +255 K) in 8 of decomposition, or 126 K (24%; +37 K) with graphite, against 86 K. Temperatures outside 50 to 650 °C count as those ends, and without graphite 9 of the 15 precursors didn't decompose below 650 °C. Most of the processes that grew the metal burn the ligands of Ru, Rh or Ir, and none confirms the model's growth from a chloride, or of a silicide or an aluminide. The model also missed our pass mark on published processes for Co, Cu, Ni, Pt, W and four nitrides, with no silicide or aluminide among them. They were listed beforehand, but the model was then changed after runs on closely related cycles, and a few weren't calculated. In rev-vdW-DF2 it grew the metal in 13 of 15 that did (7 if every adsorbate crowds every other, and 4 in RPBE), though two of those were only a Cu precursor's own decomposition. The count stayed at 13 until more of nitrogen's steps were added, which made it 14, but that came after these results had been seen, so the gain is no test. It grew the metal in just 2 of 12 more that had been set aside as poorer tests. It grew a conducting nitride in 2 of 10 that did, and only from 450 °C. Of 28 that gave an oxide, another nitride or nothing, it wrongly grew the conductor in 11 (4 with that crowding), and nothing in 14. With O₂ or O₃ as the only co-reactant, all 12 processes of Co, Cu, Ni and W really gave oxides, but it gave the metal in 7. It was off by a mean 122 K (23% of the absolute temperature; +89 K with its sign) in 11 lowest reported temperatures of growth, most of all on the nitrides, against 79 K for guessing their median. In 11 temperatures of decomposition, many only bounds and none on Cu or Ni, it was off by 264 K (51%; +264 K), or 135 K (26%; +84 K) with graphite, against 66 K. Those figures count as 650 °C the 2 that didn't grow below that, and the 7 that didn't decompose (1 with graphite)."], "members": [{"member": "CsCl-type RuSi(110)", "note": "No temperature can be given in rev-vdW-DF2, r²SCAN+rVV10, optB88-vdW and RPBE. The precursor's carbon has no sink in the model's main runs, so any that stays shuts the face, and limits the growth by assumption. A lack of deposition by the precursor alone, or a window's upper end, is therefore no sign that it's stable. In the other limit, if its carbon can also become graphite with no barrier, which may be too easy, the precursor alone still stops up to 650 °C in rev-vdW-DF2. Other residues, or fragments that don't reach bare C, can still shut the face, so that is no sign of stability either. Near or below the simulated amounts of O*, DFT's layers rebuild the face or react, so their saturation is unsure, and a real face may go on reacting."}, {"member": "Ru(0001)", "note": "No temperature can be given in RPBE. The precursor's carbon has no sink in the model's main runs, so any that stays shuts the face, and limits the growth by assumption. A lack of deposition by the precursor alone, or a window's upper end, is therefore no sign that it's stable. In the other limit, if its carbon can also become graphite with no barrier, which may be too easy, the precursor alone first goes on depositing at 175 °C in rev-vdW-DF2. Only bare C atoms and chains become graphite, so any other fragments can jam the face, and delay that by over 100 K.", "rev-vdW-DF2": 448.0, "r²SCAN+rVV10": 473.0, "optB88-vdW": 423.0}, {"member": "Ru(10-11)", "note": "No temperature can be given in RPBE. With shared crowding, 398 K. As the precursor lands, a ligand already lets go of much of its hold on the metal, so its binding includes that, and its first barriers aren't those of the whole molecule. Whether a search finds such a form is partly chance, and can make similar precursors' binding differ by over 2 eV. The precursor's carbon has no sink in the model's main runs, so any that stays shuts the face, and limits the growth by assumption. A lack of deposition by the precursor alone, or a window's upper end, is therefore no sign that it's stable. In the other limit, if its carbon can also become graphite with no barrier, which may be too easy, the precursor alone first goes on depositing at 150 °C in rev-vdW-DF2. Only bare C atoms and chains become graphite, so any other fragments can jam the face, and delay that by over 100 K.", "rev-vdW-DF2": 423.0, "r²SCAN+rVV10": 448.0, "optB88-vdW": 423.0}, {"member": "Ru(10-15)", "note": "No temperature can be given in RPBE. With shared crowding, 548 K. In the model all sites are alike, and each fragment and top has the best place that was found, so on this face every site can act as the step's edge, and the terraces have no paths of their own. The precursor's carbon has no sink in the model's main runs, so any that stays shuts the face, and limits the growth by assumption. A lack of deposition by the precursor alone, or a window's upper end, is therefore no sign that it's stable. In the other limit, if its carbon can also become graphite with no barrier, which may be too easy, the precursor alone first goes on depositing at 250 °C in rev-vdW-DF2. Only bare C atoms and chains become graphite, so any other fragments can jam the face, and delay that by over 100 K.", "rev-vdW-DF2": 523.0, "r²SCAN+rVV10": 548.0, "optB88-vdW": 523.0}], "agreement": {"margin": 25.0, "all methods": {"on_each_member's_sign": {"agree": 3, "disagree": 0}, "on_each_pair's_order": {"agree": 2, "disagree": 0, "too_close_to_tell": 1}}, "r²SCAN+rVV10 against rev-vdW-DF2": {"on_each_member's_sign": {"agree": 3, "disagree": 0}, "on_each_pair's_order": {"agree": 2, "disagree": 0, "too_close_to_tell": 1}, "mean_difference": 25.0, "mean_absolute_difference_as_percent_of_the_mean_size": 5.4, "mean_absolute_difference_in_changes_between_members_as_percent_of_their_mean_size": 0.0}, "optB88-vdW against rev-vdW-DF2": {"on_each_member's_sign": {"agree": 3, "disagree": 0}, "on_each_pair's_order": {"agree": 2, "disagree": 0, "too_close_to_tell": 1}, "mean_difference": -8.33, "mean_absolute_difference_as_percent_of_the_mean_size": 1.8, "mean_absolute_difference_in_changes_between_members_as_percent_of_their_mean_size": 25.0}}}, {"quantity": "the width of the film's window of self-limited growth up to 400 °C, in K (25 for each temperature in it)", "methods_and_checks": ["Our own mean-field simulations of thermal ALD on one face of the film, every 25 °C from 50 to 650 °C, with rate constants from plane-wave DFT: rev-vdW-DF2's structures and vibrations, and each functional's single points. Doses are 10 Pa of the precursor for 2 s and 100 Pa of each co-reactant for 10 s. optB88-vdW is close kin to rev-vdW-DF2, and RPBE has no dispersion, which can give a molecule a false barrier to landing. The model has only the film's own surface and buries free carbon only where a quantity says so, so it can miss the decomposition that ends a real window. It assumes that by-products never return, so that an uphill cycle can run, that a dose of Si or B limits itself, and that just one layer of a compound film can react in a cycle, and mixes freely. It also assumes that H and a co-reactant's own species don't crowd the precursor's, though in DFT's layers they do. Many windows rest on that, so a note gives rev-vdW-DF2's value with shared crowding where it differs. Each cycle has its own list of steps, whose choice can change a carbon-bearing precursor's growth hundreds of times, and decide whether there is any. A full layer can jam, since a step's products need their whole size in it, which can give a false lack of growth. Growth can be very sensitive to those sizes: making one residue 7% smaller cut one cycle's a hundredfold, and giving fragments that differ only in H their own sizes, in place of one, moved some onsets by over 200 K, in several functionals alike. Growth counts as the film's where it's near its composition, the precursor doesn't go on depositing with its residues, and no one foreign solid stays favoured, with over one atom a nm² of its foreign elements on the face, through all the doses (in unlimited growth, the precursor's) of the last cycle, or of most of the last ones where they swing. One usually is after some dose, so a real film may be impure. Growth doesn't count as self-limited where a longer dose of the precursor, or of a co-reactant with Al or Zn, was found to raise the deposit steeply, to several layers. All four functionals put every checked deposition from a halide, a carbonyl or RuO4 too far uphill, by about half of its enthalpy's mean size, so a lack of growth, or etching, may be false even where they agree. This model missed our pass mark against published processes (70% of each outcome right, and temperatures within 50 K, better than guessing their median and 75% in order). So did an earlier version, whose cases guided its changes. It ran at its own doses, on flat faces, and is fitted to no case, but wasn't built blind to any. Growth counted, self-limited or not, at any temperature that the paper tried, unless one foreign solid stayed favoured. The figures are rev-vdW-DF2's. Its new cases are too few for a pass. Of 6 processes that grew the metal, it grew it in 3, but all of those are just old cases with one more dose. In 6 that grew an oxide or a nitride, it grew no metal, but nothing else either. For 7 precursors, its temperatures of decomposition were a mean 219 K from the published ones (42% of the absolute temperature; +162 K with its sign), or 120 K (23%; +40 K) if their carbon can become graphite, against 85 K for guessing their median. Many of the published ones are only upper bounds, and one is disputed. On the old cases, which are no test of the changes, it grew the metal in 19 of the 24 that did (RPBE in 4, and rev-vdW-DF2 in 2 if every adsorbate crowds every other), and wrongly in 3 of the 11 that didn't. It was off by 78 K (16%; +58 K) in 18 lowest reported temperatures of growth, against 47 K for guessing, and by 267 K (50%; +255 K) in 8 of decomposition, or 126 K (24%; +37 K) with graphite, against 86 K. Temperatures outside 50 to 650 °C count as those ends, and without graphite 9 of the 15 precursors didn't decompose below 650 °C. Most of the processes that grew the metal burn the ligands of Ru, Rh or Ir, and none confirms the model's growth from a chloride, or of a silicide or an aluminide. The model also missed our pass mark on published processes for Co, Cu, Ni, Pt, W and four nitrides, with no silicide or aluminide among them. They were listed beforehand, but the model was then changed after runs on closely related cycles, and a few weren't calculated. In rev-vdW-DF2 it grew the metal in 13 of 15 that did (7 if every adsorbate crowds every other, and 4 in RPBE), though two of those were only a Cu precursor's own decomposition. The count stayed at 13 until more of nitrogen's steps were added, which made it 14, but that came after these results had been seen, so the gain is no test. It grew the metal in just 2 of 12 more that had been set aside as poorer tests. It grew a conducting nitride in 2 of 10 that did, and only from 450 °C. Of 28 that gave an oxide, another nitride or nothing, it wrongly grew the conductor in 11 (4 with that crowding), and nothing in 14. With O₂ or O₃ as the only co-reactant, all 12 processes of Co, Cu, Ni and W really gave oxides, but it gave the metal in 7. It was off by a mean 122 K (23% of the absolute temperature; +89 K with its sign) in 11 lowest reported temperatures of growth, most of all on the nitrides, against 79 K for guessing their median. In 11 temperatures of decomposition, many only bounds and none on Cu or Ni, it was off by 264 K (51%; +264 K), or 135 K (26%; +84 K) with graphite, against 66 K. Those figures count as 650 °C the 2 that didn't grow below that, and the 7 that didn't decompose (1 with graphite)."], "members": [{"member": "CsCl-type RuSi(110)", "note": "The precursor's carbon has no sink in the model's main runs, so any that stays shuts the face, and limits the growth by assumption. A lack of deposition by the precursor alone, or a window's upper end, is therefore no sign that it's stable. In the other limit, if its carbon can also become graphite with no barrier, which may be too easy, the precursor alone still stops up to 650 °C in rev-vdW-DF2. Other residues, or fragments that don't reach bare C, can still shut the face, so that is no sign of stability either. Near or below the simulated amounts of O*, DFT's layers rebuild the face or react, so their saturation is unsure, and a real face may go on reacting.", "rev-vdW-DF2": 0.0, "r²SCAN+rVV10": 0.0, "optB88-vdW": 0.0, "RPBE": 0.0}, {"member": "Ru(0001)", "note": "The precursor's carbon has no sink in the model's main runs, so any that stays shuts the face, and limits the growth by assumption. A lack of deposition by the precursor alone, or a window's upper end, is therefore no sign that it's stable. In the other limit, if its carbon can also become graphite with no barrier, which may be too easy, the precursor alone first goes on depositing at 175 °C in rev-vdW-DF2. Only bare C atoms and chains become graphite, so any other fragments can jam the face, and delay that by over 100 K.", "rev-vdW-DF2": 0.0, "r²SCAN+rVV10": 0.0, "optB88-vdW": 0.0, "RPBE": 0.0}, {"member": "Ru(10-11)", "note": "As the precursor lands, a ligand already lets go of much of its hold on the metal, so its binding includes that, and its first barriers aren't those of the whole molecule. Whether a search finds such a form is partly chance, and can make similar precursors' binding differ by over 2 eV. The precursor's carbon has no sink in the model's main runs, so any that stays shuts the face, and limits the growth by assumption. A lack of deposition by the precursor alone, or a window's upper end, is therefore no sign that it's stable. In the other limit, if its carbon can also become graphite with no barrier, which may be too easy, the precursor alone first goes on depositing at 150 °C in rev-vdW-DF2. Only bare C atoms and chains become graphite, so any other fragments can jam the face, and delay that by over 100 K.", "rev-vdW-DF2": 0.0, "r²SCAN+rVV10": 0.0, "optB88-vdW": 0.0, "RPBE": 0.0}, {"member": "Ru(10-15)", "note": "In the model all sites are alike, and each fragment and top has the best place that was found, so on this face every site can act as the step's edge, and the terraces have no paths of their own. The precursor's carbon has no sink in the model's main runs, so any that stays shuts the face, and limits the growth by assumption. A lack of deposition by the precursor alone, or a window's upper end, is therefore no sign that it's stable. In the other limit, if its carbon can also become graphite with no barrier, which may be too easy, the precursor alone first goes on depositing at 250 °C in rev-vdW-DF2. Only bare C atoms and chains become graphite, so any other fragments can jam the face, and delay that by over 100 K. Near or below the simulated amounts of Si*, DFT's layers rebuild the face or react, so their saturation is unsure, and a real face may go on reacting.", "rev-vdW-DF2": 0.0, "r²SCAN+rVV10": 0.0, "optB88-vdW": 0.0, "RPBE": 0.0}], "agreement": {"margin": 25.0, "all methods but RPBE": {"on_each_member's_sign": {"agree": 0, "disagree": 0, "too_close_to_tell": 4}, "on_each_pair's_order": {"agree": 0, "disagree": 0, "too_close_to_tell": 6}}, "all methods": {"on_each_member's_sign": {"agree": 0, "disagree": 0, "too_close_to_tell": 4}, "on_each_pair's_order": {"agree": 0, "disagree": 0, "too_close_to_tell": 6}}, "r²SCAN+rVV10 against rev-vdW-DF2": {"on_each_member's_sign": {"agree": 0, "disagree": 0, "too_close_to_tell": 4}, "on_each_pair's_order": {"agree": 0, "disagree": 0, "too_close_to_tell": 6}, "mean_difference": 0.0, "mean_absolute_difference_as_percent_of_the_mean_size": null, "mean_absolute_difference_in_changes_between_members_as_percent_of_their_mean_size": null}, "optB88-vdW against rev-vdW-DF2": {"on_each_member's_sign": {"agree": 0, "disagree": 0, "too_close_to_tell": 4}, "on_each_pair's_order": {"agree": 0, "disagree": 0, "too_close_to_tell": 6}, "mean_difference": 0.0, "mean_absolute_difference_as_percent_of_the_mean_size": null, "mean_absolute_difference_in_changes_between_members_as_percent_of_their_mean_size": null}, "RPBE against rev-vdW-DF2": {"on_each_member's_sign": {"agree": 0, "disagree": 0, "too_close_to_tell": 4}, "on_each_pair's_order": {"agree": 0, "disagree": 0, "too_close_to_tell": 6}, "mean_difference": 0.0, "mean_absolute_difference_as_percent_of_the_mean_size": null, "mean_absolute_difference_in_changes_between_members_as_percent_of_their_mean_size": null}}}]}